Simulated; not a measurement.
{"subject": "Diffusion of P along the Σ9 (221)[1-10] symmetric tilt boundary of Cu (fcc)", "series": ["Solutes and the host's own atoms diffusing along the Σ9 (221)[1-10] symmetric tilt boundary of Cu (fcc), in which the moving element changes", "Diffusion of P along grain boundaries of Cu (fcc), in which the boundary changes", "Diffusion of P along the Σ9 (221)[1-10] symmetric tilt boundary of metals, in which the host changes"], "method": "Plane-wave PAW r²SCAN, at a cutoff of 450 eV, with no spin–orbit coupling, zero-point energy, tunnelling or entropy. The periodic cell has 160 sites and one defect, 9.1 Å from its images. Its size is fixed, as are the atoms at its second boundary, 12.2 Å away. The perfect crystal's cell has 108 sites, and meshes that are about as dense. A learned potential proposed the defect's forms and the hops between them, some of several atoms at once, within about 4.5 Å of the boundary. An optimiser of ours then relaxed on r²SCAN's forces the forms that might be lowest, and the forms and saddles of the lowest routes, aiming at 0.03 eV/Å, on 5 k-points and with a Gaussian smearing of 0.25 eV. Those runs had no spin. It passed by those of the host's hops that the potential, corrected by the case's DFT results, put about 0.3 eV or more under their route's top. For some lesser hop it found only a path that stays under the route's top, and no saddle. Each relaxed hop was traced from end to end, in steps that move no atom by more than about 1 Å, so a short one may have no points but its ends and its top. No frequencies were calculated. Each energy is a single point on 31 k-points, with a search for lower electronic states, extrapolated from a smearing of 0.15 eV. There the program solves a few k-points and interpolates to the rest, and the search's trials take a coarser mesh. The other methods are such single points on r²SCAN's deciding structures, on 31 k-points, scaled to their own volume of Cu: PBEsol (360 eV, lengths × 0.9964) and RPBE (360 eV, lengths × 1.0269). Lengths, charges and moments are r²SCAN's. A route is a chain of hops that carries P on without end, at least partly along the named direction, and its migration barrier is its highest point over that defect's lowest form. A guest and its vacancy or extra atom travel together, within about half the cell's width, so routes on which they part are left out. Each activation energy counts from the lowest state in its own cell, so where the boundary binds the mover it can have a higher one than the crystal and still carry more. An activation energy adds the cost of forming that defect from the lowest state of P in the same cell, with the host's atoms taken from or given to the perfect crystal.", "known_errors": "In random cases without a gap, a second search, twice as hard and on another potential, changed the easiest direction's value by 0.03 eV on average (2% of the mean value), and by over 0.1 eV in 4 of 32, and the other direction's by 0.02 eV on average (1% of the mean value), and by over 0.1 eV in 3 of 32. In tests, mostly of metals' grain boundaries, a new search in a cell of about twice the area changed the easiest direction's value by 0.15 eV on average (8% of the mean value), and by over 0.1 eV in 7 of 12, and the other direction's by 0.13 eV on average (6% of the mean value), and by over 0.1 eV in 3 of 11. One ordered boundary or interface at 0 K isn't a real one, which is more disordered and has many routes.", "lab_check": "This sort missed its lab check, of activation energies in metals. Differences between guests in one metal were off by 0.41 eV, or 148% of their measured size. Differences between metals' self-diffusion were off by 0.50 eV, or 54% of their measured size. Most guests' measurements are of the triple product, which includes segregation, and were compared with the route's top over the guest in the perfect crystal. The median of three of our higher-energy boundaries stood for a polycrystal. Each was taken in its easiest direction, though a real polycrystal needs the harder ones too.", "clean_boundary": {"method": "r²SCAN", "crystal": "fcc", "sigma": 9, "disorientation_deg": 38.94, "energy_J_m2": 0.876, "excess_volume_A": 0.25, "work_of_separation_J_m2": 2.66, "roomiest_hole_radius_A": 1.96, "roomiest_hole_radius_in_the_bulk_A": 1.79, "repeat_in_coincidence_cells": 1, "found_by": "A search of 1,177 trials on interatomic potentials, ranked by the learned PET-MAD, varied the grains' slide, the boundary's number of atoms and its repeat, at the crystal's composition. r²SCAN relaxed the lowest candidates, and this is the lowest of those that ended soundly, or the simplest that ties with it."}, "in_the_perfect_crystal": [{"defect": "P on a site", "searched": {"PET-MAD": {"starts": 5, "forms": 1}, "r²SCAN": {"forms": 1}}, "forms": [{"form": "A", "P": {"neighbours_A": {"Cu": [2.53, 2.53, 2.53, 2.53, 2.53, 2.53, 2.53, 2.53, 2.53, 2.53, 2.53, 2.53]}, "next_atom_beyond_those_A": 3.6, "Voronoi_volume_A3": 11.4, "from_the_nearest_Cu_site_A": 0.0, "Bader_charge_e": -0.57}, "over_the_lowest_form_eV": {"r²SCAN": 0.0}}], "lowest_form_over_the_lowest_state_of_P_here_eV": {"r²SCAN": 0.0, "PBEsol": 0.0, "RPBE": 0.0}}, {"defect": "P in place of Cu, with one Cu vacancy", "searched": {"PET-MAD": {"starts": 20, "forms": 5, "paths": 9}, "r²SCAN": {"forms": 1, "paths": 2}}, "forms": [{"form": "A", "P": {"neighbours_A": {"Cu": [2.48, 2.48, 2.48, 2.48, 2.5, 2.53, 2.53, 2.53, 2.53, 2.53, 2.54]}, "next_atom_beyond_those_A": 3.59, "Voronoi_volume_A3": 12.0, "from_the_nearest_Cu_site_A": 0.01, "Bader_charge_e": -0.57}, "emptiest_Cu_site_before_it_was_emptied": {"neighbours_A": {"Cu": [2.53, 2.53, 2.53, 2.53, 2.53, 2.53, 2.53, 2.53, 2.53, 2.53, 2.53, 2.53]}, "next_atom_beyond_those_A": 3.58, "Voronoi_volume_A3": 11.4}, "nearest_atom_to_that_site_now_A": 2.47, "P_to_that_A": 2.52, "over_the_lowest_form_eV": {"r²SCAN": 0.0}}], "lowest_form_over_the_lowest_state_of_P_here_eV": {"r²SCAN": 0.89, "PBEsol": 1.01, "RPBE": 0.78}, "main_hops": [{"hop": 1, "between_forms": ["A", "A"], "atoms_that_move_A": [["P", 2.52]], "P_at_the_top": {"neighbours_A": {"Cu": [2.25, 2.25, 2.26, 2.26]}, "next_atom_beyond_those_A": 2.73, "Voronoi_volume_A3": 14.1, "Bader_charge_e": -0.41}, "top_over_its_two_ends_eV": {"r²SCAN": [0.6, 0.6]}, "top_over_the_lowest_form_eV": {"r²SCAN": 0.6}}, {"hop": 2, "between_forms": ["A", "A"], "atoms_that_move_A": [["Cu", 2.42]], "Cu_at_the_top": {"neighbours_A": {"P": [2.25], "Cu": [2.34, 2.36, 2.37, 2.68, 2.68, 2.79, 2.79]}, "next_atom_beyond_those_A": 3.22, "Voronoi_volume_A3": 14.4, "Bader_charge_e": 0.15}, "top_over_its_two_ends_eV": {"r²SCAN": [0.62, 0.62]}, "top_over_the_lowest_form_eV": {"r²SCAN": 0.62}}], "lowest_route_in_any_direction": {"hops_in_a_repeat": 4, "repeat_A": 2.53, "highest_hop": 2, "migration_barrier_eV": {"r²SCAN": 0.62, "PBEsol": 0.63, "RPBE": 0.51}}}, {"defect": "P as an interstitial, or on a site beside an interstitial Cu atom", "searched": {"PET-MAD": {"starts": 59, "forms": 5, "paths": 168}, "r²SCAN": {"forms": 1, "paths": 1, "further_tops_looked_at": 1}}, "forms": [{"form": "A", "P": {"neighbours_A": {"Cu": [2.06, 2.15, 2.15, 2.15, 2.16, 2.39]}, "next_atom_beyond_those_A": 2.72, "Voronoi_volume_A3": 9.7, "from_the_nearest_Cu_site_A": 1.21, "Bader_charge_e": -0.44}, "host_atoms_well_off_their_sites": 1, "over_the_lowest_form_eV": {"r²SCAN": 0.0}}], "lowest_form_over_the_lowest_state_of_P_here_eV": {"r²SCAN": 2.29, "PBEsol": 2.41, "RPBE": 1.87}, "main_hops": [{"hop": 1, "between_forms": ["A", "A"], "atoms_that_move_A": [["P", 1.71], ["Cu", 1.21]], "P_at_the_top": {"neighbours_A": {"Cu": [2.02, 2.02, 2.27, 2.27, 2.28, 2.28]}, "next_atom_beyond_those_A": 2.79, "Voronoi_volume_A3": 9.8, "Bader_charge_e": -0.4}, "top_over_its_two_ends_eV": {"r²SCAN": [0.63, 0.63]}, "top_over_the_lowest_form_eV": {"r²SCAN": 0.63}}], "lowest_route_in_any_direction": {"hops_in_a_repeat": 2, "repeat_A": 2.53, "highest_hop": 1, "migration_barrier_eV": {"r²SCAN": 0.63, "PBEsol": 0.64, "RPBE": 0.55}}}], "at_the_boundary": [{"defect": "P on a site", "searched": {"PET-MAD": {"starts": 23, "forms": 7}, "r²SCAN": {"forms": 1}}, "forms": [{"form": "A", "P": {"height_A": 0.56, "neighbours_A": {"Cu": [2.3, 2.36, 2.37, 2.4, 2.46, 2.47, 2.47, 2.47, 2.56, 2.57]}, "next_atom_beyond_those_A": 3.51, "Voronoi_volume_A3": 11.2, "from_the_nearest_Cu_site_A": 0.08, "Bader_charge_e": -0.6}, "over_the_lowest_form_eV": {"r²SCAN": 0.0}}], "lowest_form_over_the_lowest_state_of_P_here_eV": {"r²SCAN": 0.0, "PBEsol": 0.0, "RPBE": 0.0}}, {"defect": "P in place of Cu, with one Cu vacancy", "searched": {"PET-MAD": {"starts": 178, "forms": 145, "paths": 128}, "r²SCAN": {"forms": 10, "paths": 9, "further_tops_looked_at": 7}}, "forms": [{"form": "A", "P": {"height_A": 0.54, "neighbours_A": {"Cu": [2.28, 2.32, 2.35, 2.37, 2.4, 2.4, 2.41, 2.45, 2.46]}, "next_atom_beyond_those_A": 3.31, "Voronoi_volume_A3": 11.0, "from_the_nearest_Cu_site_A": 0.15, "Bader_charge_e": -0.61}, "emptiest_Cu_site_before_it_was_emptied": {"height_A": 0.54, "neighbours_A": {"Cu": [2.36, 2.45, 2.46, 2.46, 2.47, 2.47, 2.49, 2.49, 2.53, 2.53]}, "next_atom_beyond_those_A": 3.46, "Voronoi_volume_A3": 11.7}, "nearest_atom_to_that_site_now_A": 1.71, "P_to_that_A": 2.65, "host_atoms_well_off_their_sites": 1, "over_the_lowest_form_eV": {"r²SCAN": 0.0}}, {"form": "B", "P": {"height_A": 1.36, "neighbours_A": {"Cu": [2.26, 2.26, 2.28, 2.35, 2.36, 2.37, 2.39, 2.41, 2.55]}, "next_atom_beyond_those_A": 3.21, "Voronoi_volume_A3": 10.6, "from_the_nearest_Cu_site_A": 0.44, "Bader_charge_e": -0.57}, "emptiest_Cu_site_before_it_was_emptied": {"height_A": 1.05, "neighbours_A": {"Cu": [2.36, 2.46, 2.46, 2.5, 2.53, 2.53, 2.53, 2.53, 2.56, 2.56]}, "next_atom_beyond_those_A": 3.07, "Voronoi_volume_A3": 12.4}, "nearest_atom_to_that_site_now_A": 1.58, "P_to_that_A": 2.78, "host_atoms_well_off_their_sites": 2, "over_the_lowest_form_eV": {"r²SCAN": 0.19}}, {"form": "C", "P": {"height_A": 1.31, "neighbours_A": {"Cu": [2.32, 2.32, 2.34, 2.35, 2.41, 2.41, 2.44]}, "next_atom_beyond_those_A": 3.02, "Voronoi_volume_A3": 13.3, "from_the_nearest_Cu_site_A": 1.38, "Bader_charge_e": -0.51}, "emptiest_Cu_site_before_it_was_emptied": {"height_A": 1.56, "neighbours_A": {"Cu": [2.49, 2.49, 2.5, 2.5, 2.53, 2.53, 2.56, 2.56, 2.56, 2.56, 2.56]}, "next_atom_beyond_those_A": 3.07, "Voronoi_volume_A3": 12.1}, "nearest_atom_to_that_site_now_A": 1.54, "P_to_that_A": 1.54, "host_atoms_well_off_their_sites": 1, "over_the_lowest_form_eV": {"r²SCAN": 0.95}}], "lowest_form_over_the_lowest_state_of_P_here_eV": {"r²SCAN": 0.4, "PBEsol": 0.42, "RPBE": 0.31}, "main_hops": [{"hop": 1, "between_forms": ["A", "one that isn't listed"], "atoms_that_move_A": [["Cu", 2.12]], "Cu_at_the_top": {"height_A": 0.48, "neighbours_A": {"P": [2.3], "Cu": [2.34, 2.38, 2.44, 2.65, 2.71, 2.72, 2.78]}, "next_atom_beyond_those_A": 2.99, "Voronoi_volume_A3": 13.8, "Bader_charge_e": 0.12}, "top_over_the_lowest_form_eV": {"r²SCAN": 0.36}}, {"hop": 2, "between_forms": ["one that isn't listed", "one that isn't listed"], "atoms_that_move_A": [["Cu", 2.31]], "Cu_at_the_top": {"height_A": 0.81, "neighbours_A": {"P": [2.22], "Cu": [2.42, 2.42, 2.42, 2.42]}, "next_atom_beyond_those_A": 2.86, "Voronoi_volume_A3": 14.6, "Bader_charge_e": 0.14}, "top_over_the_lowest_form_eV": {"r²SCAN": 0.44}}, {"hop": 3, "between_forms": ["A", "A"], "atoms_that_move_A": [["P", 2.78]], "P_at_the_top": {"height_A": 0.64, "neighbours_A": {"Cu": [2.19, 2.19, 2.26, 2.33, 2.34, 2.5, 2.52]}, "next_atom_beyond_those_A": 3.19, "Voronoi_volume_A3": 12.1, "Bader_charge_e": -0.52}, "top_over_its_two_ends_eV": {"r²SCAN": [0.45, 0.45]}, "top_over_the_lowest_form_eV": {"r²SCAN": 0.45}}, {"hop": 4, "between_forms": ["C", "one that isn't listed"], "atoms_that_move_A": [["Cu", 2.0], ["P", 1.4], ["Cu", 0.88]], "P_at_the_top": {"height_A": 1.42, "neighbours_A": {"Cu": [2.26, 2.3, 2.32, 2.33, 2.34, 2.43, 2.59, 2.6]}, "next_atom_beyond_those_A": 3.06, "Voronoi_volume_A3": 12.6, "Bader_charge_e": -0.52}, "top_over_the_lowest_form_eV": {"r²SCAN": 0.99}}, {"hop": 5, "between_forms": ["C", "B"], "atoms_that_move_A": [["Cu", 2.18], ["Cu", 1.95], ["P", 1.63], ["Cu", 0.96]], "P_at_the_top": {"height_A": 1.32, "neighbours_A": {"Cu": [2.3, 2.32, 2.33, 2.37, 2.4, 2.42, 2.5, 2.81]}, "next_atom_beyond_those_A": 3.29, "Voronoi_volume_A3": 13.0, "Bader_charge_e": -0.51}, "top_over_its_two_ends_eV": {"r²SCAN": [0.05, 0.81]}, "top_over_the_lowest_form_eV": {"r²SCAN": 1.0}}], "lowest_route_along_[1-10]": {"hops_in_a_repeat": 4, "repeat_A": {"[1-10]": 2.53, "[11-4]": 0.0}, "highest_hop": 3, "migration_barrier_eV": {"r²SCAN": 0.45, "PBEsol": 0.52, "RPBE": 0.38}}, "lowest_route_along_[11-4]": {"hops_in_a_repeat": 20, "repeat_A": {"[1-10]": 2.53, "[11-4]": 7.58}, "highest_hop": 5, "migration_barrier_eV": {"r²SCAN": 1.0, "PBEsol": 1.07, "RPBE": 0.89}}}, {"defect": "P as an interstitial, or on a site beside an interstitial Cu atom", "searched": {"PET-MAD": {"starts": 153, "forms": 43, "paths": 472}, "r²SCAN": {"forms": 6, "paths": 6, "further_tops_looked_at": 15}}, "forms": [{"form": "A", "P": {"height_A": 0.47, "neighbours_A": {"Cu": [2.16, 2.22, 2.22, 2.25, 2.31, 2.31, 2.32, 2.32]}, "next_atom_beyond_those_A": 3.15, "Voronoi_volume_A3": 9.9, "from_the_nearest_Cu_site_A": 1.84, "Bader_charge_e": -0.53}, "over_the_lowest_form_eV": {"r²SCAN": 0.0}}, {"form": "B", "P": {"height_A": 0.57, "neighbours_A": {"Cu": [2.3, 2.36, 2.36, 2.41, 2.45, 2.46, 2.49, 2.52, 2.53, 2.61]}, "next_atom_beyond_those_A": 3.49, "Voronoi_volume_A3": 11.2, "from_the_nearest_Cu_site_A": 0.1, "Bader_charge_e": -0.6}, "Cu_atom_farthest_off_a_site": {"height_A": 0.48, "neighbours_A": {"Cu": [2.23, 2.24, 2.3, 2.3, 2.33, 2.33, 2.41, 2.43]}, "next_atom_beyond_those_A": 2.86, "Voronoi_volume_A3": 10.5, "from_the_nearest_Cu_site_A": 1.84}, "P_to_that_A": 4.48, "host_atoms_well_off_their_sites": 1, "over_the_lowest_form_eV": {"r²SCAN": 0.58}}, {"form": "C", "P": {"height_A": 0.54, "neighbours_A": {"Cu": [2.31, 2.34, 2.36, 2.44, 2.44, 2.45, 2.46, 2.48, 2.49, 2.75]}, "next_atom_beyond_those_A": 3.52, "Voronoi_volume_A3": 11.3, "from_the_nearest_Cu_site_A": 0.13, "Bader_charge_e": -0.6}, "Cu_atom_farthest_off_a_site": {"height_A": 0.45, "neighbours_A": {"Cu": [2.23, 2.24, 2.3, 2.31, 2.32, 2.34, 2.41, 2.45]}, "next_atom_beyond_those_A": 2.87, "Voronoi_volume_A3": 10.6, "from_the_nearest_Cu_site_A": 1.81}, "P_to_that_A": 5.23, "host_atoms_well_off_their_sites": 1, "over_the_lowest_form_eV": {"r²SCAN": 0.6}}, {"form": "D", "P": {"height_A": 0.38, "neighbours_A": {"Cu": [2.24, 2.3, 2.35, 2.36, 2.37, 2.38, 2.54, 2.56, 2.59, 2.84]}, "next_atom_beyond_those_A": 3.14, "Voronoi_volume_A3": 11.2, "from_the_nearest_Cu_site_A": 0.34, "Bader_charge_e": -0.54}, "Cu_atom_farthest_off_a_site": {"height_A": 0.54, "neighbours_A": {"Cu": [2.22, 2.24, 2.33, 2.38, 2.4, 2.43, 2.54, 2.59], "P": [2.24]}, "next_atom_beyond_those_A": 3.05, "Voronoi_volume_A3": 10.6, "from_the_nearest_Cu_site_A": 1.78}, "P_to_that_A": 2.24, "host_atoms_well_off_their_sites": 1, "over_the_lowest_form_eV": {"r²SCAN": 0.63}}], "lowest_form_over_the_lowest_state_of_P_here_eV": {"r²SCAN": 0.37, "PBEsol": 0.39, "RPBE": 0.24}, "main_hops": [{"hop": 1, "between_forms": ["A", "A"], "atoms_that_move_A": [["P", 2.52]], "P_at_the_top": {"height_A": 0.61, "neighbours_A": {"Cu": [2.12, 2.13, 2.21, 2.27, 2.27, 2.35, 2.35]}, "next_atom_beyond_those_A": 3.02, "Voronoi_volume_A3": 10.6, "Bader_charge_e": -0.47}, "top_over_its_two_ends_eV": {"r²SCAN": [0.57, 0.57]}, "top_over_the_lowest_form_eV": {"r²SCAN": 0.57}}, {"hop": 2, "between_forms": ["D", "A"], "atoms_that_move_A": [["P", 1.88], ["Cu", 1.87]], "P_at_the_top": {"height_A": 0.03, "neighbours_A": {"Cu": [2.2, 2.24, 2.25, 2.27, 2.28, 2.37]}, "next_atom_beyond_those_A": 2.67, "Voronoi_volume_A3": 11.4, "Bader_charge_e": -0.48}, "top_over_its_two_ends_eV": {"r²SCAN": [0.23, 0.87]}, "top_over_the_lowest_form_eV": {"r²SCAN": 0.87}}, {"hop": 3, "between_forms": ["one that isn't listed", "D"], "atoms_that_move_A": [["Cu", 2.12], ["Cu", 1.83], ["Cu", 1.69]], "Cu_at_the_top": {"height_A": 1.32, "neighbours_A": {"Cu": [2.31, 2.34, 2.35, 2.39, 2.41, 2.47, 2.62, 2.75, 2.88, 2.93], "P": [2.53]}, "next_atom_beyond_those_A": 3.34, "Voronoi_volume_A3": 11.8, "Bader_charge_e": 0.04}, "top_over_the_lowest_form_eV": {"r²SCAN": 0.91}}, {"hop": 4, "between_forms": ["B", "C"], "atoms_that_move_A": [["Cu", 2.33], ["Cu", 2.25], ["Cu", 1.87]], "Cu_at_the_top": {"height_A": 1.05, "neighbours_A": {"Cu": [2.3, 2.31, 2.35, 2.37, 2.41, 2.44, 2.46, 2.55, 2.68]}, "next_atom_beyond_those_A": 2.98, "Voronoi_volume_A3": 11.7, "Bader_charge_e": -0.01}, "top_over_its_two_ends_eV": {"r²SCAN": [0.42, 0.4]}, "top_over_the_lowest_form_eV": {"r²SCAN": 1.0}}], "lowest_route_along_[1-10]": {"hops_in_a_repeat": 1, "repeat_A": {"[1-10]": 2.53, "[11-4]": 0.0}, "highest_hop": 1, "migration_barrier_eV": {"r²SCAN": 0.57, "PBEsol": 0.55, "RPBE": 0.49}}, "lowest_route_along_[11-4]": {"hops_in_a_repeat": 12, "repeat_A": {"[1-10]": 2.53, "[11-4]": 7.59}, "highest_hop": 4, "migration_barrier_eV": {"r²SCAN": 1.0, "PBEsol": 0.99, "RPBE": 0.95}}}], "result": {"in the perfect crystal": {"carried_in_r²SCAN_by": "P in place of Cu, with one Cu vacancy", "activation_energy_eV": {"r²SCAN": 1.5, "PBEsol": 1.64, "RPBE": 1.29}}, "along [1-10]": {"carried_in_r²SCAN_by": "P in place of Cu, with one Cu vacancy", "activation_energy_eV": {"r²SCAN": 0.85, "PBEsol": 0.94, "RPBE": 0.69}}, "along [11-4]": {"carried_in_r²SCAN_by": "P as an interstitial, or on a site beside an interstitial Cu atom", "activation_energy_eV": {"r²SCAN": 1.38, "PBEsol": 1.38, "RPBE": 1.2}}, "segregation_energy_eV_negative_if_bound": {"r²SCAN": -0.6, "PBEsol": -0.57, "RPBE": -0.51}, "easiest_top_over_the_lowest_state_in_the_perfect_crystal_eV": {"r²SCAN": 0.24, "PBEsol": 0.37, "RPBE": 0.18}, "easiest_direction_less_the_perfect_crystal_eV": {"r²SCAN": -0.66, "PBEsol": -0.7, "RPBE": -0.6}, "agreement": "The methods agree on the sign. In r²SCAN, PBEsol and RPBE the activation energy is lower along the boundary. They span 0.10 eV, or 14% of the largest.", "with_the_segregation_energy_counted": {"about": "That difference plus the segregation energy is the change in the activation energy of the flux of P, while it's dilute and in equilibrium with the perfect crystal. A strongly bound one soon fills its sites, and then gains less.", "easiest_direction_less_the_perfect_crystal_eV": {"r²SCAN": -1.26, "PBEsol": -1.27, "RPBE": -1.11}, "agreement": "The methods agree on the sign. In r²SCAN, PBEsol and RPBE that flux has a lower activation energy along the boundary. They span 0.16 eV, or 13% of the largest."}, "log10_rates": {"about": "The common logarithm of (kT/h) exp(−E/kT), per second, with that activation energy as E. The prefactor is assumed, and entropies and correlation are left out, so it may be off by a few powers of ten.", "at_100_C": {"easiest direction": {"r²SCAN": 1.4, "PBEsol": 0.2, "RPBE": 3.6, "spread": 3.4}, "perfect crystal": {"r²SCAN": -7.4, "PBEsol": -9.3, "RPBE": -4.5, "spread": 4.8}}, "at_400_C": {"easiest direction": {"r²SCAN": 6.8, "PBEsol": 6.1, "RPBE": 8.0, "spread": 1.9}, "perfect crystal": {"r²SCAN": 1.9, "PBEsol": 0.9, "RPBE": 3.5, "spread": 2.6}}}}, "structures": {"of": "P in place of Cu, with one Cu vacancy, at the boundary, relaxed in r²SCAN", "cell_A": [[5.0567, 7.5851, 0.0], [-5.0567, 7.5851, 0.0], [0.0, 0.0, 24.3459]], "boundary_at_z_A": 12.17, "symbols": "Cu Cu Cu Cu Cu Cu Cu Cu Cu Cu Cu Cu Cu Cu Cu Cu Cu Cu Cu Cu Cu Cu Cu Cu Cu Cu Cu Cu Cu Cu Cu Cu Cu Cu Cu Cu Cu Cu Cu Cu Cu Cu Cu Cu Cu Cu Cu Cu Cu Cu Cu Cu Cu Cu Cu Cu Cu Cu Cu Cu Cu Cu Cu Cu Cu Cu Cu Cu Cu Cu Cu Cu Cu Cu Cu Cu Cu Cu Cu Cu Cu Cu Cu Cu Cu Cu Cu Cu Cu Cu Cu Cu Cu Cu Cu Cu Cu Cu Cu Cu Cu Cu Cu Cu Cu Cu Cu Cu Cu Cu Cu Cu Cu Cu Cu Cu Cu Cu Cu Cu Cu Cu Cu Cu Cu Cu Cu Cu Cu Cu Cu Cu Cu Cu Cu Cu Cu Cu Cu Cu Cu Cu Cu Cu Cu Cu Cu Cu Cu Cu Cu Cu Cu Cu Cu Cu Cu Cu P", "lowest_form_A": [[-2.53, 8.45, 0.55], [-1.26, 10.5, 1.05], [-2.53, 12.67, 1.56], [-1.26, 8.88, 22.79], [-2.53, 14.29, 23.3], [-1.26, 12.24, 23.8], [0.0, 0.87, 0.55], [1.26, 2.92, 1.05], [0.0, 5.09, 1.56], [1.26, 1.3, 22.79], [0.0, 6.71, 23.3], [1.26, 4.66, 23.8], [0.0, 8.45, 0.55], [1.26, 10.5, 1.05], [0.0, 12.67, 1.56], [1.26, 8.88, 22.79], [0.0, 14.29, 23.3], [1.26, 12.24, 23.8], [2.53, 8.45, 0.55], [3.79, 10.5, 1.05], [2.53, 12.67, 1.56], [3.79, 8.88, 22.79], [2.53, 14.29, 23.3], [3.79, 12.24, 23.8], [-1.26, 14.73, 2.23], [-2.52, 9.27, 2.88], [-1.26, 11.41, 3.4], [-2.52, 13.5, 4.01], [-1.25, 8.01, 4.65], [-2.52, 10.15, 5.22], [-1.25, 12.25, 5.81], [-2.52, 14.34, 6.43], [-1.24, 8.88, 7.01], [-2.51, 11.0, 7.63], [-1.25, 13.08, 8.24], [-2.51, 15.2, 8.8], [-1.24, 9.75, 9.36], [-2.51, 11.81, 10.23], [-1.24, 13.97, 10.6], [-2.5, 8.59, 11.23], [-2.59, 14.21, 12.69], [-1.33, 12.19, 13.07], [-2.56, 10.02, 13.55], [-1.26, 7.98, 14.37], [-2.55, 13.42, 14.96], [-1.29, 11.32, 15.49], [-2.54, 9.25, 16.09], [-1.28, 14.73, 16.76], [-2.54, 12.59, 17.3], [-1.27, 10.5, 17.91], [-2.54, 8.43, 18.54], [-1.28, 13.89, 19.12], [-2.54, 11.77, 19.69], [-1.27, 9.68, 20.34], [-2.53, 7.6, 20.95], [-1.27, 13.04, 21.47], [-2.53, 10.93, 22.11], [1.27, 7.15, 2.23], [0.01, 1.68, 2.87], [1.27, 3.82, 3.4], [0.01, 5.91, 4.01], [1.28, 0.43, 4.65], [0.01, 2.56, 5.22], [1.28, 4.66, 5.81], [0.02, 6.75, 6.43], [1.28, 1.3, 7.03], [0.02, 3.42, 7.6], [1.31, 5.48, 8.24], [0.03, 7.61, 8.8], [1.27, 2.18, 9.4], [0.05, 4.26, 10.04], [1.28, 6.35, 10.59], [0.1, 1.0, 11.25], [-0.0, 6.62, 12.71], [1.13, 4.39, 12.5], [0.0, 2.44, 13.66], [1.25, 0.42, 14.35], [0.01, 5.86, 15.01], [1.26, 3.73, 15.39], [-0.02, 1.65, 16.12], [1.26, 7.14, 16.76], [0.0, 5.02, 17.33], [1.25, 2.92, 17.88], [-0.01, 0.84, 18.55], [1.26, 6.31, 19.13], [-0.0, 4.18, 19.7], [1.26, 2.1, 20.33], [-0.01, 0.01, 20.95], [1.26, 5.46, 21.47], [-0.0, 3.35, 22.12], [1.27, 14.73, 2.23], [0.0, 9.27, 2.87], [1.27, 11.41, 3.39], [0.01, 13.5, 4.01], [1.27, 8.01, 4.64], [0.01, 10.15, 5.2], [1.28, 12.26, 5.8], [0.01, 14.35, 6.44], [1.28, 8.88, 6.99], [0.02, 11.01, 7.59], [1.27, 13.1, 8.22], [0.02, 15.22, 8.84], [1.32, 9.72, 9.32], [0.02, 11.88, 10.04], [1.29, 13.97, 10.62], [0.06, 8.46, 11.18], [1.32, 10.53, 11.63], [-0.03, 14.28, 12.7], [1.26, 12.26, 13.24], [0.01, 10.06, 13.71], [1.25, 8.0, 14.36], [-0.04, 13.45, 14.99], [1.25, 11.33, 15.55], [-0.01, 9.25, 16.14], [1.24, 14.74, 16.76], [-0.02, 12.61, 17.34], [1.26, 10.5, 17.94], [-0.0, 8.42, 18.55], [1.25, 13.9, 19.14], [-0.01, 11.77, 19.71], [1.26, 9.68, 20.35], [-0.0, 7.59, 20.95], [1.26, 13.05, 21.48], [-0.0, 10.93, 22.12], [3.8, 14.73, 2.23], [2.54, 9.27, 2.87], [3.8, 11.41, 3.39], [2.54, 13.5, 4.01], [3.8, 8.01, 4.64], [2.54, 10.15, 5.2], [3.81, 12.26, 5.8], [2.54, 14.35, 6.44], [3.81, 8.88, 7.0], [2.55, 11.01, 7.58], [3.82, 13.1, 8.21], [2.55, 15.22, 8.83], [3.82, 9.74, 9.36], [2.55, 11.87, 9.98], [3.81, 13.93, 10.6], [2.61, 8.49, 11.2], [3.83, 10.58, 11.64], [2.52, 14.28, 12.7], [3.77, 12.23, 13.27], [2.54, 10.06, 13.73], [3.76, 7.98, 14.36], [2.52, 13.48, 15.04], [3.79, 11.33, 15.56], [2.52, 9.24, 16.15], [3.78, 14.74, 16.78], [2.52, 12.61, 17.36], [3.78, 10.5, 17.93], [2.52, 8.41, 18.56], [3.79, 13.9, 19.14], [2.52, 11.77, 19.72], [3.79, 9.68, 20.35], [2.52, 7.59, 20.95], [3.79, 13.05, 21.48], [2.53, 10.93, 22.12], [-1.14, 10.43, 11.63]], "top_of_the_easiest_route_A": [[-2.53, 8.45, 0.55], [-1.26, 10.5, 1.05], [-2.53, 12.67, 1.56], [-1.26, 8.88, 22.79], [-2.53, 14.29, 23.3], [-1.26, 12.24, 23.8], [0.0, 0.87, 0.55], [1.26, 2.92, 1.05], [0.0, 5.09, 1.56], [1.26, 1.3, 22.79], [0.0, 6.71, 23.3], [1.26, 4.66, 23.8], [0.0, 8.45, 0.55], [1.26, 10.5, 1.05], [0.0, 12.67, 1.56], [1.26, 8.88, 22.79], [0.0, 14.29, 23.3], [1.26, 12.24, 23.8], [2.53, 8.45, 0.55], [3.79, 10.5, 1.05], [2.53, 12.67, 1.56], [3.79, 8.88, 22.79], [2.53, 14.29, 23.3], [3.79, 12.24, 23.8], [-1.26, 14.74, 2.23], [-2.53, 9.29, 2.87], [-1.26, 11.42, 3.4], [-2.53, 13.52, 4.01], [-1.26, 8.05, 4.65], [-2.52, 10.18, 5.23], [-1.26, 12.28, 5.81], [-2.52, 14.39, 6.4], [-1.27, 8.94, 7.05], [-2.53, 11.05, 7.62], [-1.23, 13.18, 8.18], [-2.52, 15.26, 8.79], [-1.26, 9.82, 9.5], [-2.52, 12.06, 9.94], [-1.23, 14.06, 10.57], [-2.51, 8.4, 11.26], [-2.52, 14.14, 12.66], [-1.17, 11.99, 12.79], [-2.52, 9.94, 13.7], [-1.24, 7.91, 14.36], [-2.52, 13.33, 14.91], [-1.25, 11.26, 15.45], [-2.52, 9.18, 16.12], [-1.27, 14.67, 16.74], [-2.52, 12.54, 17.29], [-1.25, 10.46, 17.9], [-2.52, 8.38, 18.54], [-1.26, 13.86, 19.12], [-2.52, 11.74, 19.68], [-1.26, 9.66, 20.34], [-2.53, 7.58, 20.95], [-1.26, 13.03, 21.47], [-2.53, 10.92, 22.11], [1.26, 7.15, 2.23], [0.0, 1.7, 2.87], [1.26, 3.84, 3.4], [0.0, 5.94, 4.01], [1.27, 0.47, 4.65], [0.0, 2.59, 5.23], [1.26, 4.7, 5.81], [-0.0, 6.82, 6.42], [1.28, 1.36, 7.05], [0.01, 3.45, 7.64], [1.25, 5.59, 8.18], [-0.02, 7.7, 8.83], [1.28, 2.24, 9.5], [0.03, 4.34, 10.05], [1.25, 6.47, 10.57], [0.03, 0.97, 11.3], [0.02, 6.59, 12.68], [1.2, 4.42, 12.82], [-0.02, 2.37, 13.68], [1.26, 0.33, 14.36], [0.05, 5.8, 14.99], [1.26, 3.67, 15.46], [0.0, 1.59, 16.13], [1.28, 7.08, 16.74], [0.01, 4.97, 17.34], [1.27, 2.87, 17.9], [-0.0, 0.79, 18.55], [1.27, 6.27, 19.12], [0.0, 4.16, 19.71], [1.26, 2.07, 20.34], [0.0, -0.01, 20.95], [1.27, 5.44, 21.47], [0.0, 3.34, 22.12], [1.27, 14.74, 2.24], [0.0, 9.29, 2.87], [1.26, 11.43, 3.4], [0.0, 13.52, 4.01], [1.26, 8.04, 4.63], [0.0, 10.18, 5.22], [1.26, 12.28, 5.81], [0.02, 14.4, 6.42], [1.27, 8.91, 7.0], [-0.0, 11.04, 7.64], [1.27, 13.14, 8.21], [0.04, 15.29, 8.83], [1.27, 9.76, 9.37], [-0.01, 11.92, 10.05], [1.28, 13.96, 10.6], [-0.01, 8.56, 11.29], [1.27, 10.59, 11.63], [0.0, 14.17, 12.69], [1.27, 12.17, 13.32], [0.04, 9.95, 13.68], [1.29, 7.91, 14.34], [-0.03, 13.38, 14.99], [1.27, 11.26, 15.58], [0.01, 9.17, 16.13], [1.26, 14.68, 16.78], [0.0, 12.55, 17.34], [1.27, 10.45, 17.94], [0.01, 8.37, 18.55], [1.26, 13.86, 19.15], [0.0, 11.74, 19.71], [1.27, 9.65, 20.35], [0.0, 7.57, 20.95], [1.26, 13.03, 21.48], [-0.0, 10.92, 22.12], [3.79, 14.74, 2.24], [2.53, 9.28, 2.87], [3.8, 11.43, 3.4], [2.53, 13.52, 4.02], [3.8, 8.04, 4.63], [2.53, 10.18, 5.21], [3.8, 12.28, 5.81], [2.53, 14.4, 6.44], [3.8, 8.91, 7.0], [2.53, 11.03, 7.59], [3.8, 13.14, 8.21], [2.54, 15.26, 8.83], [3.81, 9.76, 9.37], [2.54, 11.88, 9.97], [3.8, 13.96, 10.6], [2.54, 8.54, 11.27], [3.81, 10.59, 11.63], [2.54, 14.15, 12.72], [3.8, 12.17, 13.32], [2.54, 9.98, 13.7], [3.79, 7.91, 14.34], [2.54, 13.41, 15.07], [3.8, 11.26, 15.58], [2.54, 9.17, 16.14], [3.81, 14.68, 16.78], [2.53, 12.56, 17.38], [3.8, 10.45, 17.94], [2.53, 8.37, 18.55], [3.8, 13.86, 19.15], [2.53, 11.74, 19.73], [3.79, 9.65, 20.35], [2.53, 7.57, 20.95], [3.8, 13.03, 21.48], [2.53, 10.92, 22.13], [-2.54, 10.57, 11.54]]}, "run_times": ["search for forms and paths on the learned potential PET-MAD, 20 runs (107 to 161 atoms): 2 to 2,527 s each on 8 vCPUs (AMD EPYC, Intel Xeon).", "search for forms and paths on the learned potential PET-MAD, 2 runs (159 to 161 atoms): 2,316 to 4,106 s each on 16 vCPUs (AMD EPYC).", "r²SCAN relaxations of forms, paths and saddles in the DFT code, 39 runs (159 to 161 atoms): 88 to 1,854 s each on 16 vCPUs (AMD EPYC, Intel Xeon).", "r²SCAN single point, with a search for lower electronic states, in the DFT code, 20 runs (107 to 161 atoms): 30 to 66 s each on one H200.", "PBEsol stresses of the perfect crystal, for its lattice, in the DFT code (1 atoms): 4 s on 16 vCPUs (AMD EPYC).", "PBEsol single point, with a search for lower electronic states, in the DFT code, 9 runs (159 to 161 atoms): 22 to 25 s each on one H200.", "RPBE stresses of the perfect crystal, for its lattice, in the DFT code (1 atoms): 5 s on 16 vCPUs (AMD EPYC).", "RPBE single point, with a search for lower electronic states, in the DFT code, 9 runs (159 to 161 atoms): 23 to 28 s each on one H200.", "r²SCAN single point, with a search for lower electronic states, in the DFT code, 5 runs (108 to 160 atoms): 359 to 700 s each on 16 vCPUs (AMD EPYC).", "PBEsol single point, with a search for lower electronic states, in the DFT code (160 atoms): 460 s on 16 vCPUs (AMD EPYC).", "RPBE single point, with a search for lower electronic states, in the DFT code (160 atoms): 468 s on 16 vCPUs (AMD EPYC).", "r²SCAN relaxations of forms, paths and saddles in the DFT code, 8 runs (107 to 109 atoms): 58 to 1,344 s each on 8 vCPUs (AMD EPYC).", "PBEsol single point, with a search for lower electronic states, in the DFT code, 7 runs (107 to 109 atoms): 307 to 333 s each on 8 vCPUs (AMD EPYC).", "RPBE single point, with a search for lower electronic states, in the DFT code, 7 runs (107 to 109 atoms): 325 to 412 s each on 8 vCPUs (AMD EPYC)."]}